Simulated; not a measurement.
{"material": "R-3m CdCl₂(0001) on Fm-3m CdO(100)", "family": "junctions of semiconductors and insulators", "design": {"substrate": "CdO", "film": "CdCl2", "fit": 1}, "method": "One abrupt interface between two stoichiometric slabs in vacuum, at 0 K, with the film strained to the substrate. Indices are on the axes of each space group's standard setting. Each crystal was relaxed beforehand in r²SCAN+rVV10 in VASP. The learned potential PET-MAD ranked its faces and endings, and with D3 chose the arrangement, and but for magnetic metals and some other magnets set the film's thinning and inner displacements and each slab's far face, which DFT holds as they are. r²SCAN+rVV10 in our DFT code (PAW, 480 eV, dipole correction) relaxed up to 6 Å on each side of the interface, and the same atoms of each slab alone, for up to three pairs of endings. The values are those of the pair with the highest work of separation less the cost of its two cuts, which is the potential's less what the bare slabs gain in DFT. Band edges are those of the unstrained bulk crystals in HSE06, plus any spin–orbit shift from r²SCAN in VASP, lined up by the atoms' potentials in each slab's middle, and followed to the interface along any field there.", "check_against_measurements": {"summary": "The valence offsets were compared with published measurements on 103 pairs, whatever face was measured, and the conduction offsets on 40, many of them derived from measured gaps. They were 0.91 and 0.93 eV off (root mean square). Half of the valence offsets were within 0.38 eV, but 19 missed by over 1 eV, and the worst by 3.9 eV. Sorted afterwards, those with a face that is said to be made neutral by a partly filled plane, or with a warning of a field, did no better than predicting no change, and those with a gap of over 6 eV were about 1.2 eV off. The work and the dipole are unchecked. About a fifth of the library was added after this comparison: most of its magnets, ordered alloys and semimetals, every crystal of over 24 atoms, and those with Pr, Nd or a noble gas.", "properties": {"valence offset": {"bar": "missed, with a mean error in a change of 0.92 eV, against a bar of 0.35 and 1.76 for predicting no change", "least_change_taken_as_resolved": "0.95 eV"}, "conduction offset": {"bar": "missed, with a mean error in a change of 0.70 eV, against a bar of 0.35 and 1.42 for predicting no change", "least_change_taken_as_resolved": "0.95 eV"}}}, "known_limit": "Our DFT code often warns that a k-mesh, which is shifted off Γ, lacks the crystal's symmetry. For 107 bulk crystals with that warning, the HSE06 gaps were within 0.1 eV of VASP's. Its effect on the slabs is untested.", "warnings": ["Nothing tests how far the two crystals would react in time, or whether this interface could be grown. Other faces, endings or oxygen contents can give very different values."], "caution": "Some of these results are doubtful; see the notes after them.", "substrate": {"formula": "CdO", "space_group": "Fm-3m", "lattice_lengths_A": [4.706, 4.706, 4.706], "face": "(100)", "cells_in_the_ending": 1, "outer_planes_before_relaxing": "CdO, CdO at 2.4 Å", "on_the_relaxed_bare_face": "each element's outermost atom lies at a depth of 0.0 Å for O and 0.0 Å for Cd", "hse06_gap_eV": 0.88, "r2scan_rvv10_gap_without_spin_orbit_coupling_eV": 0.06, "spin_orbit_coupling_included": true, "bare_ionisation_energy_eV": 5.72, "bare_electron_affinity_eV": 4.84}, "film": {"formula": "CdCl2", "space_group": "R-3m", "lattice_lengths_A": [3.84, 3.84, 17.376], "face": "(0001)", "cells_in_the_ending": 1, "outer_planes_before_relaxing": "Cl, Cd at 1.4 Å, Cl at 2.9 Å", "on_the_relaxed_bare_face": "each element's outermost atom lies at a depth of 0.0 Å for Cl and 1.4 Å for Cd", "note": "The lattice lengths are the unstrained crystal's, and the bare levels the strained film's.", "hse06_gap_eV": 4.86, "r2scan_rvv10_gap_without_spin_orbit_coupling_eV": 4.06, "spin_orbit_coupling_included": true, "bare_ionisation_energy_eV": 8.77, "bare_electron_affinity_eV": 3.91}, "fit": "5 cells of CdCl₂(0001) on 6 of CdO(100), with [10-10] along [011], in 66.4 Å² and 180 atoms; the film is strained by +4.0% and +0.1% in the plane and −1.9% along its normal", "values": {"valence_offset_eV": -3.46, "conduction_offset_eV": 0.52, "work_of_separation_J_per_m2": 0.35, "shortest_distance_across_A": 2.98, "interface_dipole_eV": -0.41, "alignment": "straddling (type I), with the lower conduction edge in CdO and the higher valence edge in CdO"}, "standard_errors": {}, "definitions": {"valence_offset_eV": "The film's valence edge less the substrate's.", "conduction_offset_eV": "The film's conduction edge less the substrate's.", "work_of_separation_J_per_m2": "The energy to part the interface into two relaxed slabs, with the film still strained.", "shortest_distance_across_A": "The shortest distance between an atom of the substrate and one of the film.", "interface_dipole_eV": "How far joining raises the film's levels against the substrate's, from where a common vacuum level puts them."}, "search": ["the learned potential PET-MAD, with D3's dispersion, relaxed 32 placings, and has a work of separation of 0.37 J/m² for this one", "CdO ends, before relaxing and in one cell of its face, in CdO, CdO at 2.4 Å", "CdCl₂ ends, before relaxing and in one cell of its face, in Cl, Cd at 1.4 Å, Cl at 2.9 Å"], "other_endings": [], "bonding": "shortest distance across 2.98 Å (Cl–Cd, the film's atom first); contacts within 1.17 times their covalent radii and 0.7 Å of both atoms' shortest: none", "structure": {"cell_A": [[-6.655, 0.0, 0.0], [-3.327, -9.982, 0.0], [0.0, 0.0, 57.6]], "symbols": "Cd O Cd O Cd O Cd O Cd O Cd O Cd O Cd O Cd O Cd O Cd O Cd O Cd O Cd O Cd O Cd O Cd O Cd O Cd O Cd O Cd O Cd O Cd O Cd O Cd O Cd O Cd O Cd O Cd O Cd O Cd O Cd O Cd O Cd O Cd O Cd O Cd O Cd O Cd O Cd O Cd O Cd O Cd O Cd O Cd O Cd O Cd O Cd O Cd O Cd O Cd O Cd O Cd O Cd O Cd O Cd O Cd O Cd O Cd O Cd O Cl Cd Cl Cl Cd Cl Cl Cd Cl Cl Cd Cl Cl Cd Cl Cl Cd Cl Cl Cd Cl Cl Cd Cl Cl Cd Cl Cl Cd Cl Cl Cd Cl Cl Cd Cl Cl Cd Cl Cl Cd Cl Cl Cd Cl Cl Cd Cl Cl Cd Cl Cl Cd Cl Cl Cd Cl Cl Cd Cl", "substrate_atoms": 120, "positions_from_the_learned_potential_A": [[-4.99, -4.99, 6.81], [-6.66, -6.66, 6.8], [-6.66, -6.66, 9.13], [-5.0, -4.99, 9.14], [-4.99, -4.99, 11.47], [-6.65, -6.65, 11.47], [-6.65, -6.65, 13.82], [-4.99, -4.99, 13.82], [-4.99, -4.99, 16.18], [-6.65, -6.65, 16.18], [-6.65, -6.65, 18.53], [-4.99, -4.99, 18.53], [-4.99, -4.99, 20.88], [-6.65, -6.65, 20.88], [-6.65, -6.65, 23.23], [-4.99, -4.99, 23.23], [-4.99, -4.99, 25.58], [-6.65, -6.65, 25.56], [-6.65, -6.65, 27.91], [-4.99, -4.99, 27.89], [-4.99, -1.67, 6.81], [-6.66, -3.33, 6.8], [-6.66, -3.33, 9.13], [-5.0, -1.67, 9.14], [-4.99, -1.66, 11.47], [-6.65, -3.33, 11.47], [-6.65, -3.33, 13.82], [-4.99, -1.66, 13.82], [-4.99, -1.66, 16.18], [-6.65, -3.33, 16.18], [-6.65, -3.33, 18.53], [-4.99, -1.66, 18.53], [-4.99, -1.66, 20.88], [-6.65, -3.33, 20.88], [-6.65, -3.33, 23.23], [-4.99, -1.66, 23.23], [-4.99, -1.66, 25.58], [-6.65, -3.33, 25.56], [-6.65, -3.33, 27.91], [-4.98, -1.66, 27.89], [-8.32, -4.99, 6.81], [-3.33, -6.66, 6.8], [-3.33, -6.66, 9.13], [-1.67, -4.99, 9.14], [-1.66, -4.99, 11.47], [-3.33, -6.65, 11.47], [-3.33, -6.65, 13.82], [-1.66, -4.99, 13.82], [-1.66, -4.99, 16.18], [-3.33, -6.65, 16.18], [-3.33, -6.65, 18.53], [-1.66, -4.99, 18.53], [-1.66, -4.99, 20.88], [-3.33, -6.65, 20.88], [-3.33, -6.65, 23.23], [-1.66, -4.99, 23.23], [-8.32, -4.99, 25.58], [-3.33, -6.66, 25.56], [-3.32, -6.65, 27.9], [-8.32, -4.99, 27.9], [-1.66, -1.67, 6.81], [-3.33, -3.33, 6.8], [-3.33, -3.33, 9.13], [-1.67, -1.67, 9.14], [-1.66, -1.66, 11.47], [-3.33, -3.33, 11.47], [-3.33, -3.33, 13.82], [-1.66, -1.66, 13.82], [-1.66, -1.66, 16.18], [-3.33, -3.33, 16.18], [-3.33, -3.33, 18.53], [-1.66, -1.66, 18.53], [-1.66, -1.66, 20.88], [-3.33, -3.33, 20.88], [-3.33, -3.33, 23.23], [-1.66, -1.66, 23.23], [-1.66, -1.66, 25.58], [-3.32, -3.33, 25.56], [-3.32, -3.33, 27.9], [-1.66, -1.66, 27.9], [-4.99, -8.32, 6.81], [-3.33, -0.0, 6.8], [-3.33, -0.0, 9.13], [-5.0, -8.32, 9.14], [-4.99, -8.32, 11.47], [-3.33, -0.0, 11.47], [-3.33, -0.0, 13.82], [-4.99, -8.32, 13.82], [-4.99, -8.32, 16.18], [-3.33, -0.0, 16.18], [-3.33, -0.0, 18.53], [-4.99, -8.32, 18.53], [-4.99, -8.32, 20.88], [-3.33, -0.0, 20.88], [-3.33, -0.0, 23.23], [-4.99, -8.32, 23.23], [-4.99, -8.32, 25.58], [-6.65, -9.98, 25.56], [-3.32, -0.0, 27.9], [-4.99, -8.31, 27.9], [-8.32, -8.32, 6.81], [-6.66, -0.0, 6.8], [-0.0, -0.0, 9.13], [-8.32, -8.32, 9.14], [-8.32, -8.32, 11.47], [0.0, 0.0, 11.47], [0.0, 0.0, 13.82], [-8.32, -8.32, 13.82], [-8.32, -8.32, 16.18], [0.0, 0.0, 16.18], [0.0, 0.0, 18.53], [-8.32, -8.32, 18.53], [-8.32, -8.32, 20.88], [0.0, 0.0, 20.88], [0.0, 0.0, 23.23], [-8.32, -8.32, 23.23], [-8.32, -8.32, 25.58], [-9.98, -9.98, 25.56], [-9.98, -9.98, 27.91], [-8.32, -8.32, 27.89], [-9.08, -7.39, 50.8], [-4.65, -7.39, 49.4], [-3.54, -5.39, 48.0], [-4.57, -7.38, 45.06], [-3.47, -5.39, 43.66], [-9.02, -7.38, 42.26], [-3.46, -5.39, 39.37], [-9.01, -7.38, 37.97], [-4.58, -7.38, 36.57], [-8.96, -7.39, 33.65], [-7.86, -5.39, 32.28], [-3.41, -5.4, 30.88], [-5.76, -9.39, 50.8], [-7.97, -9.39, 49.4], [-6.87, -7.39, 48.0], [-7.9, -9.38, 45.06], [-6.79, -7.38, 43.66], [-5.69, -9.38, 42.26], [-6.79, -7.38, 39.37], [-5.69, -9.38, 37.97], [-7.91, -9.38, 36.57], [-5.63, -9.36, 33.65], [-4.53, -7.37, 32.29], [-6.74, -7.36, 30.88], [-2.43, -3.4, 50.8], [-4.65, -3.4, 49.4], [-3.54, -1.4, 48.0], [-4.57, -3.39, 45.06], [-3.47, -1.4, 43.66], [-2.36, -3.39, 42.26], [-3.46, -1.4, 39.37], [-2.36, -3.39, 37.97], [-4.58, -3.39, 36.57], [-2.3, -3.39, 33.65], [-1.21, -1.38, 32.28], [-3.42, -1.38, 30.89], [-5.76, -1.4, 50.8], [-1.32, -1.4, 49.4], [-3.54, -9.38, 48.0], [-1.25, -1.4, 45.06], [-3.47, -9.38, 43.66], [-5.69, -1.4, 42.26], [-3.46, -9.38, 39.37], [-5.69, -1.4, 37.97], [-1.25, -1.4, 36.57], [-5.64, -1.4, 33.66], [-7.86, -9.38, 32.3], [-3.4, -9.39, 30.87], [-5.76, -5.39, 50.8], [-7.97, -5.39, 49.4], [-6.87, -3.4, 48.0], [-7.9, -5.39, 45.06], [-6.79, -3.39, 43.66], [-5.69, -5.39, 42.26], [-6.79, -3.39, 39.37], [-5.69, -5.39, 37.97], [-7.91, -5.39, 36.57], [-5.64, -5.37, 33.66], [-4.53, -3.39, 32.31], [-6.73, -3.38, 30.88]], "relaxed_positions_A": [[-4.99, -4.99, 6.81], [-6.66, -6.66, 6.8], [-6.66, -6.66, 9.13], [-5.0, -4.99, 9.14], [-4.99, -4.99, 11.47], [-6.65, -6.65, 11.47], [-6.65, -6.65, 13.82], [-4.99, -4.99, 13.82], [-4.99, -4.99, 16.18], [-6.65, -6.65, 16.18], [-6.65, -6.65, 18.53], [-4.99, -4.99, 18.53], [-4.99, -4.99, 20.88], [-6.65, -6.65, 20.88], [-6.65, -6.65, 23.23], [-4.99, -4.99, 23.23], [-4.99, -4.99, 25.57], [-6.65, -6.65, 25.57], [-6.65, -6.65, 27.89], [-4.99, -4.99, 27.91], [-4.99, -1.67, 6.81], [-6.66, -3.33, 6.8], [-6.66, -3.33, 9.13], [-5.0, -1.67, 9.14], [-4.99, -1.66, 11.47], [-6.65, -3.33, 11.47], [-6.65, -3.33, 13.82], [-4.99, -1.66, 13.82], [-4.99, -1.66, 16.18], [-6.65, -3.33, 16.18], [-6.65, -3.33, 18.53], [-4.99, -1.66, 18.53], [-4.99, -1.66, 20.88], [-6.65, -3.33, 20.88], [-6.65, -3.33, 23.23], [-4.99, -1.66, 23.23], [-4.99, -1.66, 25.57], [-6.66, -3.33, 25.57], [-6.65, -3.33, 27.89], [-4.99, -1.67, 27.91], [-8.32, -4.99, 6.81], [-3.33, -6.66, 6.8], [-3.33, -6.66, 9.13], [-1.67, -4.99, 9.14], [-1.66, -4.99, 11.47], [-3.33, -6.65, 11.47], [-3.33, -6.65, 13.82], [-1.66, -4.99, 13.82], [-1.66, -4.99, 16.18], [-3.33, -6.65, 16.18], [-3.33, -6.65, 18.53], [-1.66, -4.99, 18.53], [-1.66, -4.99, 20.88], [-3.33, -6.65, 20.88], [-3.33, -6.65, 23.23], [-1.66, -4.99, 23.23], [-8.32, -4.99, 25.57], [-3.33, -6.66, 25.57], [-3.32, -6.66, 27.89], [-8.32, -4.99, 27.92], [-1.66, -1.67, 6.81], [-3.33, -3.33, 6.8], [-3.33, -3.33, 9.13], [-1.67, -1.67, 9.14], [-1.66, -1.66, 11.47], [-3.33, -3.33, 11.47], [-3.33, -3.33, 13.82], [-1.66, -1.66, 13.82], [-1.66, -1.66, 16.18], [-3.33, -3.33, 16.18], [-3.33, -3.33, 18.53], [-1.66, -1.66, 18.53], [-1.66, -1.66, 20.88], [-3.33, -3.33, 20.88], [-3.33, -3.33, 23.23], [-1.66, -1.66, 23.23], [-1.66, -1.66, 25.57], [-3.32, -3.33, 25.57], [-3.32, -3.33, 27.89], [-1.66, -1.66, 27.92], [-4.99, -8.32, 6.81], [-3.33, -0.0, 6.8], [-3.33, -0.0, 9.13], [-5.0, -8.32, 9.14], [-4.99, -8.32, 11.47], [-3.33, 0.0, 11.47], [-3.33, 0.0, 13.82], [-4.99, -8.32, 13.82], [-4.99, -8.32, 16.18], [-3.33, 0.0, 16.18], [-3.33, 0.0, 18.53], [-4.99, -8.32, 18.53], [-4.99, -8.32, 20.88], [-3.33, 0.0, 20.88], [-3.33, 0.0, 23.23], [-4.99, -8.32, 23.23], [-4.99, -8.32, 25.57], [-6.65, -9.98, 25.57], [-3.32, 0.0, 27.89], [-4.99, -8.31, 27.92], [-8.32, -8.32, 6.81], [-6.66, -0.0, 6.8], [-0.0, -0.0, 9.13], [-8.32, -8.32, 9.14], [-8.32, -8.32, 11.47], [0.0, 0.0, 11.47], [0.0, 0.0, 13.82], [-8.32, -8.32, 13.82], [-8.32, -8.32, 16.18], [0.0, 0.0, 16.18], [0.0, 0.0, 18.53], [-8.32, -8.32, 18.53], [-8.32, -8.32, 20.88], [0.0, 0.0, 20.88], [0.0, 0.0, 23.23], [-8.32, -8.32, 23.23], [-8.32, -8.32, 25.57], [-9.98, -9.98, 25.57], [-9.98, -9.99, 27.89], [-8.32, -8.32, 27.91], [-9.11, -7.38, 50.77], [-4.67, -7.38, 49.37], [-3.56, -5.39, 47.97], [-4.6, -7.38, 45.02], [-3.49, -5.38, 43.62], [-9.04, -7.38, 42.22], [-3.49, -5.38, 39.34], [-9.04, -7.38, 37.94], [-4.6, -7.38, 36.54], [-8.96, -7.39, 33.64], [-7.86, -5.39, 32.24], [-3.42, -5.39, 30.87], [-5.78, -9.38, 50.77], [-8.0, -9.38, 49.37], [-6.89, -7.38, 47.97], [-7.92, -9.38, 45.02], [-6.82, -7.38, 43.62], [-5.71, -9.38, 42.22], [-6.81, -7.38, 39.34], [-5.71, -9.38, 37.94], [-7.93, -9.38, 36.54], [-5.63, -9.36, 33.64], [-4.53, -7.37, 32.26], [-6.74, -7.37, 30.86], [-2.45, -3.39, 50.77], [-4.67, -3.39, 49.37], [-3.56, -1.39, 47.97], [-4.6, -3.39, 45.02], [-3.49, -1.39, 43.62], [-2.38, -3.39, 42.22], [-3.49, -1.39, 39.34], [-2.38, -3.39, 37.94], [-4.6, -3.39, 36.54], [-2.3, -3.39, 33.64], [-1.2, -1.39, 32.24], [-3.42, -1.38, 30.87], [-5.78, -1.39, 50.77], [-1.34, -1.39, 49.37], [-3.56, -9.38, 47.97], [-1.27, -1.39, 45.02], [-3.49, -9.38, 43.62], [-5.71, -1.39, 42.22], [-3.49, -9.38, 39.34], [-5.71, -1.39, 37.94], [-1.27, -1.39, 36.54], [-5.64, -1.4, 33.65], [-7.86, -9.38, 32.26], [-3.41, -9.38, 30.86], [-5.78, -5.39, 50.77], [-8.0, -5.39, 49.37], [-6.89, -3.39, 47.97], [-7.92, -5.38, 45.02], [-6.82, -3.39, 43.62], [-5.71, -5.38, 42.22], [-6.81, -3.39, 39.34], [-5.71, -5.38, 37.94], [-7.93, -5.38, 36.54], [-5.64, -5.37, 33.65], [-4.52, -3.38, 32.27], [-6.74, -3.38, 30.86]], "largest_force_eV_per_A": 0.027}, "notes_on_the_results": {"warnings": ["r²SCAN all but closes CdO's gap, so its edges are less sure."]}, "run_times": ["structure search with the learned potential PET-MAD and D3 (180 atoms): 272 s on 16 vCPUs (AMD EPYC).", "r²SCAN+rVV10 potentials and edges of a bulk crystal in our DFT code, 2 runs (2 to 3 atoms): 5 to 6 s each on 16 vCPUs (AMD EPYC).", "HSE06 band edges of a bulk crystal in our DFT code, 2 runs (2 to 3 atoms): 5 s each on 16 vCPUs (AMD EPYC).", "r²SCAN+rVV10 relaxation of a slab in our DFT code, 3 runs (60 to 180 atoms): 48 to 987 s each on 16 vCPUs (AMD EPYC, Intel Xeon).", "r²SCAN+rVV10 single point of a slab in our DFT code, 3 runs (60 to 180 atoms): 46 to 396 s each on 16 vCPUs (AMD EPYC, Intel Xeon)."]}